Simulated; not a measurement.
{"film": "amorphous In–Zn oxide (In:Zn = 5:1)", "defect": "one added Cl", "series": "Added Cl atoms in amorphous In–Zn oxide (In:Zn = 5:1), from site to site", "method": "Plane-wave PAW DFT in our DFT code, at the one k-point (¼, ¼, ¼) and at the film's own fixed lattice. r²SCAN found the structures, with the middle of a smooth cutoff at 330 eV in the searches and then at 540 eV. HSE06, DD-PBE0 and HISS are single points at those structures, at 510 eV. DD-PBE0 has 1/ε∞ = 0.244 of exact exchange, by the film's calculated ε∞, and HISS is a double range-separated hybrid. An even number of electrons was relaxed without spin, and then tested for a lower magnetic state in r²SCAN, but not in the hybrids. \"HSE06, relaxed\" is no single point, but has each structure converged again in HSE06. At each charge DFT relaxed starting structures about the site. Where a first round of those gave a form of the wanted sort, with an even number of electrons, a learned potential proposed more. The lowest form of that sort was taken, which needn't be the lowest in the cell. Where hops were searched, it then settled, step by step, into any lower minimum that it reaches with its charge kept, either over less than 0.2 eV or, if that minimum is no hop away, by a way no higher than its lowest hop. The film wasn't annealed about it. Only the ion Cl⁻ was searched, between the film's atoms or in the place of an O that it pushes out. The first starts lay within about 3.5 Å of the chosen O, and were followed wherever they relaxed to. A hop moves the defect by over 1.5 Å, or changes which anions are bonded to each other. It keeps its charge all the way, and in r²SCAN has a barrier back of at least 0.15 eV. Ways on which the charge leaves for a band weren't aimed at, and don't count. A move of under 2.5 Å counts only if the ion both loses a metal and gains one. Changing places with an O was hardly searched. A hop may only cross the void that it's in, and leaving that can take several times as much, so the lowest doesn't show how mobile it is. A hop's barrier is r²SCAN's highest saddle over the start, with no zero-point energy or correction for images. Where it has several, those within 0.1 eV of that one were tested too, and some lower ones, as where its prefactor is large. Its rate adds the waiting time over any of them that lengthens the wait by a quarter or more in some method. An untested one may still be the slowest. A rate is along that one way, and counts no time in any minimum but the start. A hop's end may fall further. A single hop may be undone, so these aren't the activation energies of diffusion. Climbing-image nudged elastic bands (NEBs) ran towards the likeliest neighbouring minima. A saddle was sought at each hump, and any that converged was relaxed down both sides, until saddles, or NEBs with no hump, joined the two ends, or a few rounds had run. The lowest hops found are given, with each sort of end in turn. Rates are from harmonic transition-state theory with quantum modes and no thermal expansion, times Skodje and Truhlar's tunnelling factor for a parabolic barrier. A prefactor is one saddle's rate divided by exp(−barrier/kT), so it includes the zero-point energy, which the barrier leaves out. Every method's rate has r²SCAN's prefactor, in which any other mode within 15 cm⁻¹ of zero counts as 15. The modes are the whole cell's, at the lower cutoff. Structures and charges are r²SCAN's. A way that was still unjoined after a few rounds of NEBs was dropped, unless those put it under every joined hop, in which case more were run. In, Ga and Zn count as bonded to O, F or N within 2.65, 2.35 and 2.5 Å, and to Cl within 0.35 more. Two anions are bonded within 2.1 Å, or 2.3 with Cl. A metal's count of O leaves out an added O₂. Its bond to O is broken or made if it passes that length by 0.15 Å on both sides.", "film's_making": "The film is modelled by 7 cubic, periodic and stoichiometric cells of 174 atoms, with no surface and no hydrogen of their own. A learned potential cooled each from a melt, at 30 K/ps from 1,900 to 700 K, at no pressure. Most compositions were cooled more slowly, but those like this one then tend to crystallise. 1 more of this film's cells was dropped for beginning to crystallise. r²SCAN relaxed the cells to zero pressure, though a cube keeps a shear stress of about 1 GPa, and aged them: it put a vacancy (neutral, and +2) or a proton at each O, or a hydride beside each metal atom, relaxed, undid that and relaxed again, and kept any form that was over 0.04 eV lower with no O–O or metal–metal bond. A wider search can still find lower ones. A sputtered or ALD film isn't made so, and its structure may differ.", "known_errors": "At 14 sites of seven such defects in two compositions, r²SCAN's search was repeated with about twice the starts and paths. Two, of F and Cl in an O's place, found lower starts and hadn't ended. Of the others' 14 lowest barriers, eight stayed within 0.05 eV, and six fell, by 3 to 23%, so a lower hop is often missed. Converged again in cells four times as large, in r²SCAN at the lower cutoff, 13 barriers moved by 0.06 eV (root mean square; 4% of their mean), and one of them by about 20%. Another, which moves 26 atoms, didn't converge there. At the same structures, 94 r²SCAN barriers, none of them O₂'s, differed in VASP by 0.05 eV (root mean square; 4% of their mean), and the oxide ion's by 9%. Against the RPA at the same structures, 131 barriers of F, Cl, N₂ and the oxide ion differed by 8% in r²SCAN, 4% in HSE06, 5% in DD-PBE0 and 14% in HISS (root mean squares, over their mean of 1.3 eV). These defects' prefactors weren't tested, and nor was the harmonic approximation.", "lab_check": "We know of no measured barrier or rate that is surely this defect's, so these values are unchecked.", "cell": {"atoms": "In60 Zn12 O102", "side_Å": 13.3, "film's_density_g/cm³": 6.63}, "site": "cell 1, site 151, an O that was chosen at random, apart from its cell's others", "charges": [{"charge": "−1", "start": {"it_is": "a chloride ion", "its_anions": [{"atom": "Cl", "its_metals_(and_how_many_O_each_has)": "Zn at 2.41 Å (3 O), Zn at 2.42 Å (4 O), In at 2.83 Å (5 O)", "Bader_charge_e": -0.69}]}, "search": "21 relaxations at neighbouring places, 26 NEBs and 15 saddles, some of which may be the same", "hops": [{"hop": "Cl moves to another place", "its_move_Å": 2.31, "its_metals": {"kept": "Zn", "lost": "InZn", "gained": "In2"}, "saddles_on_the_way": 2, "film's_change": {"furthest_move": "Cl by 2.31 Å", "move_over_0.5_Å": "1 Cl, 1 O and 1 Zn", "bonds_broken": "3 In–O and 1 Zn–O", "bonds_made": "2 In–O and 2 Zn–O"}, "saddle": {"its_unstable_mode_moves_most": "O", "its_anions": [{"atom": "Cl", "its_metals_(and_how_many_O_each_has)": "Zn at 2.38 Å (3 O), In at 2.74 Å (6 O)", "Bader_charge_e": -0.69}], "moving_O's_metals": "Zn at 1.87 Å (4 O), In at 2.03 Å (5 O), In at 2.03 Å (6 O)", "atoms_within_3.5_Å_of_the_moving_O_xyz": "O 0.00 0.00 0.00; Zn -0.59 -1.67 0.60; In -0.22 1.98 0.37; In 0.42 -0.12 -1.98; O -0.60 -2.14 -1.39; O 0.49 2.13 -1.77; O -1.54 1.67 1.93; Cl 1.71 0.47 2.40; O 2.65 0.36 -1.35; O -2.15 -1.36 1.89; Zn 3.21 0.44 0.54; O -2.06 2.72 -0.56", "imaginary_wavenumber_cm⁻¹": 46}, "end": {"it_is": "a chloride ion", "its_anions": [{"atom": "Cl", "its_metals_(and_how_many_O_each_has)": "In at 2.63 Å (5 O), Zn at 2.74 Å (4 O), In at 2.75 Å (5 O)", "Bader_charge_e": -0.69}]}, "end_over_the_start_eV": {"r²SCAN": 0.49, "HSE06": 0.56, "DD-PBE0": 0.55, "HISS": 0.74, "HSE06, relaxed": 0.54}, "barrier_eV": {"r²SCAN": 0.69, "HSE06": 0.69, "DD-PBE0": 0.69, "HISS": 0.73, "HSE06, relaxed": 0.69}, "barrier's_range_across_methods": {"eV": 0.04, "percent_of_their_mean": 5}, "zero-point_change_eV": 0.0, "rates": {"100 °C": {"prefactor_THz": 12.0, "log10_of_the_rate_per_second": {"r²SCAN": 3.7, "HSE06": 3.7, "DD-PBE0": 3.7, "HISS": 3.3, "HSE06, relaxed": 3.8}, "range_in_decades": 0.5}, "250 °C": {"prefactor_THz": 13.0, "log10_of_the_rate_per_second": {"r²SCAN": 6.4, "HSE06": 6.4, "DD-PBE0": 6.4, "HISS": 6.1, "HSE06, relaxed": 6.5}, "range_in_decades": 0.3}, "400 °C": {"prefactor_THz": 13.0, "log10_of_the_rate_per_second": {"r²SCAN": 7.9, "HSE06": 7.9, "DD-PBE0": 7.9, "HISS": 7.7, "HSE06, relaxed": 7.9}, "range_in_decades": 0.3}}, "notes": ["In HISS there is little or no barrier back, so the end wouldn't last."]}, {"hop": "Cl moves to another place", "its_move_Å": 1.97, "its_metals": {"kept": "Zn", "lost": "InZn", "gained": "In"}, "saddles_on_the_way": 2, "at_the_highest": "a rearrangement on the way", "film's_change": {"furthest_move": "Cl by 1.97 Å", "move_over_0.5_Å": "1 Cl, 8 O, 5 In and 1 Zn", "bonds_broken": "9 In–O", "bonds_made": "7 In–O and 1 Zn–O"}, "saddle": {"its_unstable_mode_moves_most": "In", "its_anions": [{"atom": "Cl", "its_metals_(and_how_many_O_each_has)": "Zn at 2.41 Å (4 O), In at 2.44 Å (4 O), Zn at 2.77 Å (4 O)", "Bader_charge_e": -0.65}], "moving_O's_metals": "Zn at 1.96 Å (4 O), In at 2.16 Å (6 O), In at 2.21 Å (6 O)", "atoms_within_3.5_Å_of_the_moving_O_xyz": "O 0.00 0.00 0.00; Zn 0.38 1.92 -0.16; In -1.98 -0.55 -0.65; In 2.07 -0.73 -0.20; O -0.83 -2.19 -1.61; O 2.37 1.50 -0.54; O 1.84 -1.20 1.89; In 0.12 -0.59 -2.84; In 0.24 -0.59 2.96; O -1.76 0.37 -2.64; O 2.00 -1.08 -2.24; O -1.03 2.89 -1.05; O -3.08 0.98 0.35", "imaginary_wavenumber_cm⁻¹": 83}, "end": {"it_is": "a chloride ion", "its_anions": [{"atom": "Cl", "its_metals_(and_how_many_O_each_has)": "Zn at 2.40 Å (4 O), In at 2.45 Å (4 O)", "Bader_charge_e": -0.66}]}, "end_over_the_start_eV": {"r²SCAN": 0.64, "HSE06": 0.67, "DD-PBE0": 0.67, "HISS": 0.86}, "barrier_eV": {"r²SCAN": 0.91, "HSE06": 0.92, "DD-PBE0": 0.93, "HISS": 1.1, "HSE06, relaxed": 0.92}, "barrier's_range_across_methods": {"eV": 0.19, "percent_of_their_mean": 20}, "zero-point_change_eV": -0.05, "rates": {"100 °C": {"prefactor_THz": 120.0, "log10_of_the_rate_per_second": {"r²SCAN": 1.7, "HSE06": 1.6, "DD-PBE0": 1.5, "HISS": -0.8, "HSE06, relaxed": 1.7}, "range_in_decades": 2.6}, "250 °C": {"prefactor_THz": 99.0, "log10_of_the_rate_per_second": {"r²SCAN": 5.2, "HSE06": 5.1, "DD-PBE0": 5.1, "HISS": 3.4, "HSE06, relaxed": 5.1}, "range_in_decades": 1.8}, "400 °C": {"prefactor_THz": 93.0, "log10_of_the_rate_per_second": {"r²SCAN": 7.1, "HSE06": 7.0, "DD-PBE0": 7.0, "HISS": 5.7, "HSE06, relaxed": 7.1}, "range_in_decades": 1.4}}, "notes": ["At the end, relaxing in HSE06 led to another structure, with a move of 1.1 Å, so that has no value.", "Much of the cell rearranges on the way, so its barrier and prefactor may depend strongly on the cell's size."]}], "barriers_of_the_other_hops_that_were_found,_in_r²SCAN_at_the_lower_cutoff_eV": [1.67, 2.04, 2.07]}], "note_on_the_runs": "A run of rough relaxations has up to four, with the time of all and the steps of the longest.", "run_times": ["rough r²SCAN relaxations of a search, in our DFT code, 6 runs (175 atoms): 241 to 981 s each on 4 vCPUs (AMD EPYC, Intel Xeon).", "rough r²SCAN bands, with their saddles and descents, in our DFT code, 26 runs (175 atoms): 226 to 7,733 s each on 4 vCPUs (AMD EPYC, Intel Xeon).", "r²SCAN saddle search and single point, in our DFT code, 2 runs (175 atoms): 316 to 424 s each on 8 vCPUs (AMD EPYC, Intel Xeon).", "single points in HSE06, DD-PBE0, HISS, with the search for lower states, in our DFT code, 4 runs (175 atoms): 44 to 58 s each on one H100.", "HSE06 saddle search and single point, in our DFT code, 2 runs (175 atoms): 30 to 36 s each on one H100.", "r²SCAN relaxation and single point, in our DFT code, 2 runs (175 atoms): 281 to 362 s each on 8 vCPUs (AMD EPYC, Intel Xeon).", "HSE06 relaxation and single point, in our DFT code, 2 runs (175 atoms): 25 to 31 s each on one H100.", "the whole cell's rough r²SCAN force constants, by finite differences, in our DFT code, 3 runs (175 atoms): 216 to 249 s each on one H100."]}